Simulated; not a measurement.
{"title": "Diffusion of Fe through NiSi₂, as an interstitial", "series": ["Fe in silicides, between the sites", "Guests in NiSi₂, between the sites"], "method": "Plane-wave PAW DFT in our DFT code, in a neutral periodic cell of the ideal crystal, of fixed size, at 0 K, with no zero-point energy or spin–orbit coupling. The learned potentials PET-MAD-S 1.6 and PET-OMat-S 1.0 proposed starting structures, and give none of the values. r²SCAN relaxed them with quicker settings: a 2×2×2 k-mesh, a smearing of 0.2 eV, coarser grids, larger cores for a host's late metals, and plane waves that fade out around 390 eV. r²SCAN's energies are single points at those structures, on a 5×5×5 mesh (interpolated from a coarser one) with that cutoff at 510 eV and a search for lower electronic and magnetic states, and are extrapolated from a smearing of 0.1 eV to none. PBEsol, RPBE and optB86b-vdW gave single points on the coarse mesh, with spin only where r²SCAN has moments and with those structures stretched to each one's own lattice, and take r²SCAN's correction for the mesh.", "search": "As the barrier was high, each potential led a search of its own. In the one that is kept, the potential found 42 forms and tried 120 paths between them. Over both, r²SCAN made 49 relaxations, screened the saddles that could matter by single points, and made 11 climbing-image elastic bands, from bent starts. No saddle's vibrations were calculated. The search lets the guest push out a host atom that stays near, but adds no other defect to the ideal crystal. This is diffusion through the perfect lattice, while in a real film grain boundaries are often much faster.", "definitions": "The migration barrier is the highest saddle of the lowest path found on which the guest can travel without end, over the defect's lowest form. The highest saddle over the guest's own element is the solution energy plus the barrier. The guest comes from body-centred cubic Fe, whose atoms' moments, in μB, are 2.6 in r²SCAN, 2.1 in PBEsol, 2.2 in RPBE and 2.1 in optB86b-vdW. A relaxation volume is by how much the defect would swell a free crystal, and directions are on the conventional cell's three axes.", "known_errors": "Interstitials' barriers in compounds haven't been checked against measurements. In tests, a final mesh 1.6 times as dense moved 9 barriers by 0.01 eV on average (0.4% of their size, and 0.03 eV at most), and 21 vacancies' formation energies by 0.03 eV on average (1.4% of their size, and 0.13 eV at most). Cells of twice the size moved 14 barriers by 0.09 eV on average (3.0% of their size, and 0.39 eV at most), and 12 vacancies' formation energies by 0.07 eV on average (2.3% of their size, and 0.29 eV at most). VASP in our DFT code's place moved 7 barriers by 0.01 eV on average (0.3% of their size, and 0.02 eV at most), and 4 vacancies' formation energies by 0.01 eV on average (0.3% of their size, and 0.02 eV at most). The search can miss a lower path or form. Of 53 routes that a test searched again, twice as hard and with other potentials, 4 ended with a saddle or a resting form over 0.1 eV lower, and 2 with one that much higher, by up to 23% of the barrier. ", "host": {"name": "NiSi₂", "structure": "fluorite", "space_group": "Fm-3m (225)", "r²SCAN lattice constants, Å": [5.386, 5.386, 5.386], "r²SCAN bulk modulus, GPa": 161, "supercell": "192 sites, at least 15.23 Å from their images", "formation energy, eV per atom": {"r²SCAN": -0.35, "PBEsol": -0.45, "RPBE": -0.31, "optB86b-vdW": -0.33}, "r²SCAN mean Bader charges, e": {"Ni": -0.97, "Si": 0.49}, "r²SCAN chemical potentials, in eV from the pure elements'": {"Ni-rich (where Si vacancies cost nothing)": {"Ni": -0.71, "Si": -0.17}, "Si-rich": {"Ni": -1.05, "Si": 0.0}}}, "values": {"migration barrier, eV": {"r²SCAN": 3.56, "PBEsol": 3.71, "RPBE": 3.17, "optB86b-vdW": 3.43}, "solution energy, eV": {"r²SCAN": 0.51, "PBEsol": -0.2, "RPBE": 0.23, "optB86b-vdW": 0.1}, "highest saddle over the guest's own element, eV": {"r²SCAN": 4.07, "PBEsol": 3.51, "RPBE": 3.4, "optB86b-vdW": 3.53}, "directions": "That barrier is for travel in all three dimensions.", "with the guest never resting on a host atom's site": {"lowest such form over the lowest of all, eV": {"r²SCAN": 0.2, "PBEsol": 0.36, "RPBE": 0.17, "optB86b-vdW": 0.29}, "migration barrier from that form, eV": {"r²SCAN": 4.17, "PBEsol": 4.03, "RPBE": 3.59, "optB86b-vdW": 3.6}}, "agreement": "r²SCAN, PBEsol, RPBE and optB86b-vdW put the migration barrier from 3.17 to 3.71 eV, a spread of 15% of r²SCAN's value."}, "rates": {"about": "Each is log₁₀ of a rate in s⁻¹, as ν exp(−E/kT) with that functional's energy. ν is 6.5 THz, the frequency in a sine-shaped well of the limiting hop's r²SCAN height, length and mass. That leaves out the entropy and the number of equivalent hops, which can add two or more decades, and an error of 0.1 eV is 0.75 decades at 400 °C.", "one interstitial's passages over the highest saddle": {"100 °C": {"r²SCAN": -35.2, "PBEsol": -37.3, "RPBE": -30.0, "optB86b-vdW": -33.5}, "400 °C": {"r²SCAN": -13.8, "PBEsol": -14.9, "RPBE": -10.9, "optB86b-vdW": -12.9}, "800 °C": {"r²SCAN": -3.9, "PBEsol": -4.6, "RPBE": -2.1, "optB86b-vdW": -3.3}}}, "the lowest form, in r²SCAN": {"form": "The guest is on a site of Ni, 0.0 Å from its centre. An atom of Ni (2.8 Å from the guest) lies off the sites, 2.36 Å from an atom of Si.", "guest's nearest atoms' distances, Å": {"Si": [2.3, 2.3, 2.3, 2.3, 2.32, 2.32, 2.32, 2.32], "Ni": [2.78]}, "guest's Bader charge, e": -0.75, "guest's Bader volume, Å³": 12.2, "guest's moment, μB": 0.0, "relaxation volume, Å³": 1.4, "atoms around the guest (x y z from it, Å)": "Si 1.33 1.33 1.33; Si 1.33 1.34 -1.33; Si -1.33 1.34 1.33; Si -1.33 1.33 -1.33; Si 1.37 -1.28 1.37; Si -1.37 -1.28 -1.37; Si 1.37 -1.28 -1.37; Si -1.37 -1.28 1.37; Ni -0.02 -2.78 0.00"}, "the highest saddle, in r²SCAN": {"on a hop in which": "the guest moves 2.24 Å and an atom of Si moves 1.83 Å", "guest's nearest atoms' distances, Å": {"Si": [2.19, 2.3, 2.3, 2.37], "Ni": [2.39, 2.42, 2.42]}, "guest's Bader charge, e": -0.07, "guest's Bader volume, Å³": 12.1, "guest's moment, μB": 2.03, "relaxation volume, Å³": 13.7, "atoms around the guest (x y z from it, Å)": "Si 0.37 -1.53 1.52; Si -0.56 -0.58 -2.15; Si -0.56 2.15 0.58; Si 2.27 -0.49 0.49; Ni -2.03 0.89 -0.89; Ni 0.89 0.87 2.08; Ni 0.89 -2.08 -0.87; Si -0.54 2.14 -2.14; Si 2.17 -0.58 -2.15; Si 2.18 2.15 0.58; Si -3.12 -0.54 0.54; Ni -1.86 -1.94 1.94; Si -0.57 -0.46 3.41; Si -0.58 -3.41 0.46"}, "path": {"about": "Energies here are r²SCAN's with the quicker settings, over form A, which is the lowest with the final ones. These hops can be repeated without end, and each round advances the guest by 3.81 Å along [1 0 1] on average.", "forms": {"A": {"energy, eV": 0.0, "form": "The guest is on a site of Ni, 0.0 Å from its centre. An atom of Ni (2.8 Å from the guest) lies off the sites, 2.36 Å from an atom of Si."}, "B": {"energy, eV": 0.25, "form": "The guest lies off the sites, 2.33 Å from the nearest."}, "C": {"energy, eV": 3.19, "form": "The guest is on a site of Si, 0.32 Å from its centre. An atom of Si lies off the sites, 2.18 Å from the guest."}}, "hops": [{"from": "B", "to": "C", "in which": "the guest moves 2.24 Å and an atom of Si moves 1.83 Å", "top, eV": 3.57}, {"from": "C", "to": "B", "in which": "the guest moves 2.24 Å and an atom of Si moves 1.83 Å", "top, eV": 3.57}]}, "run_times": ["r²SCAN relaxation of the perfect supercell, in our DFT code (192 atoms): 103 s on 16 vCPUs (AMD EPYC).", "r²SCAN single points at the full cutoff, on the fine mesh with a search for lower electronic states, and on the coarse mesh, in our DFT code, 5 runs (192 to 193 atoms): 52 to 70 s each on one H100.", "single points in PBEsol, RPBE, optB86b-vdW, in our DFT code, 2 runs (192 to 193 atoms): 13 to 159 s each on one H100.", "relaxations of a reference crystal or molecule in each functional, in our DFT code, 8 runs (1 to 8 atoms): 6 to 20 s each on 8 vCPUs (AMD EPYC).", "a search for forms and paths with the learned potential PET-MAD-S 1.6, which only proposes structures, 2 runs (193 atoms): 5,258 to 5,354 s each on 16 vCPUs (Intel Xeon).", "a stretch of the search for the lowest path, which is many r²SCAN relaxations and elastic bands, in our DFT code, 2 runs (193 atoms): 503 to 1,321 s each on one H100.", "a search for forms and paths with the learned potential PET-OMat-S 1.0, which only proposes structures (193 atoms): 8,057 s on 8 vCPUs (AMD EPYC)."]}